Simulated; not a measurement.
{"formula": "In2Se3", "space_group": "I4_1/amd", "property": "effective masses", "method": {"name": "r²SCAN+rVV10 without spin–orbit coupling or phonons, as the bare bands' conductivity masses, averaged over each edge's carriers at 300 K", "program": "The DFT code and BoltzTraP2 26.3.1", "known_error": "In our tests against HSE06 with spin–orbit coupling, r²SCAN's mean masses were 8% off for the electrons of 12 semiconductors and 13% off for the holes of nine, which were mostly too light."}, "notes": ["A carrier's mass is the harmonic mean over directions.", "The distance to the next band is the least at one k-point, among the states within 0.1 eV of the edge.", "The calculated cell is nearly 3 copies of a smaller one. That folds the bands, so the next band can be the same one, brought from another wavevector."], "caution": "The crystal's structure or ground state is in some doubt; see the notes after the results.", "values": {"electron_mass_mₑ": 0.12, "electron_density_of_states_mass_mₑ": 0.11, "effective_density_of_conduction_states_at_300_K_per_cm3": 9.4e+17, "distance_to_the_next_conduction_band_eV": 0.58, "hole_mass_mₑ": 1.2, "hole_masses_by_direction_mₑ": {"in the ab plane": 0.83, "along c": 28}, "hole_density_of_states_mass_mₑ": 3.5, "effective_density_of_valence_states_at_300_K_per_cm3": 1.7e+20, "distance_to_the_next_valence_band_eV": 0.05}, "measured": ["Measured on In2Se3 (phase not stated): electron mass 0.24 m_e."], "structure": {"origin_choice": 2, "cell": {"a": 8.008, "c": 33.854}, "sites": [["In", "8c", 0, 0, 0], ["In", "8e", 0, 0.25, 0.2046], ["In", "16h", 0, 0.0231, 0.6671], ["Se", "16h", 0, 0.0049, 0.0793], ["Se", "16h", 0, 0.0082, 0.7488], ["Se", "16h", 0, 0.0239, 0.4134]], "relaxed_in": "r²SCAN+rVV10", "starting_structure": "a guess, made by putting other elements into another crystal's structure, and relaxing or resizing it with learned potentials"}, "ground_state": {"method": "r²SCAN+rVV10", "program": "dft", "energy_above_hull_meV_per_atom": 0, "magnetic_order": "none"}, "notes_on_the_results": {"notes": ["The remaining notes are on the crystal's structure and ground state.", "At its size, the gap in r²SCAN+rVV10 is typically 20 to 40% too narrow, by our tests, and can be under half the real one."]}, "run_times": {"this_property": ["r²SCAN+rVV10 single point with band energies, 7 runs (40 atoms, 25 k-points): from 14 s (bands at 1 k-point) to 6.5 min (bands at 320 k-points) on 16 vCPUs (Intel Xeon), summing to 18 min.", "BoltzTraP2, band interpolation and Boltzmann transport (40 atoms, 14 bands, 224 irreducible k-points): 9 s on 4 vCPUs (Intel Xeon).", "Together these used 4.8 vCPU-hours."]}}